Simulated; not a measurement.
{"formula": "Zr4BTe4", "space_group": "C2/m", "property": "orbital make-up of the electronic states", "method": {"name": "r²SCAN, with Löwdin's projections of the states", "program": "our DFT code", "known_error": "In our tests on 61 crystals, our DFT code and VASP agreed within 0.05 eV on a centre and 1 point on a share nine times in ten, but another choice of orbitals often changes a share by 10 to 60% of itself, and typically moves a centre by 0.1 eV, or by 0.3 for an early metal's d and 0.7 for a metal's p."}, "notes": ["Our DFT code projects the states on free atoms' orbitals, made orthogonal by Löwdin's method, and our own script averages over energy, so counts and shares are approximate.", "A shell's centre is the mean energy of the middle 80% of its filled states, over all its element's atoms, and its marks are the means around their 10% and 90% points. Its count includes its share of the bonds, so a formally empty shell has one too.", "Energies are from the Fermi level, and states are counted down to −17 eV. A shell may have gaps between its marks, so its centre is a mean and needn't be a level. Weight in a distant band can pull a mark far out, and the centre too.", "Densities of states are of both spins, and are converged to about 5%, except beside narrow peaks and in dips. Those at the Fermi level are averaged over about 0.1 eV, so beside a steep edge they take in its tail.", "The rest of the states lies in shells that aren't named, such as most elements' outer s, or in no orbital, as between the atoms. Most metals' empty p shells aren't projected on, so their neighbours' counts and shares take in part of that weight.", "These states are calculated without spin–orbit coupling, which would split Te 5p."], "structure": {"cell": {"a": 13.587, "b": 3.824, "c": 10.005, "beta": 121.17}, "sites": [["Zr", "4i", 0.1699, 0, 0.2501], ["Zr", "4i", 0.4256, 0, 0.0792], ["B", "2a", 0, 0, 0], ["Te", "4i", 0.1901, 0, 0.8006], ["Te", "4i", 0.3955, 0, 0.5933]], "relaxed_in": "r²SCAN", "starting_structure": "a guess, made by putting other elements into another crystal's structure, and relaxing or resizing it with learned potentials"}, "values": {"filled_shells": {"Zr 4d": {"electrons_per_atom": 3.0, "centre_eV": -2.47, "lower_mark_eV": null, "upper_mark_eV": -0.5}, "B 2p": {"electrons_per_atom": 2.6, "centre_eV": -2.11, "lower_mark_eV": -3.7, "upper_mark_eV": -1.5}, "Te 5s": {"electrons_per_atom": 1.7, "centre_eV": -11.55, "lower_mark_eV": -12.3, "upper_mark_eV": -9.3}, "Te 5p": {"electrons_per_atom": 4.4, "centre_eV": -3.15, "lower_mark_eV": -4.9, "upper_mark_eV": -1.4}}, "states_at_the_fermi_level_per_eV_per_atom": 0.28, "mean_states_per_eV_per_atom_in_ranges_from_the_fermi_level": {"−1.5 to 0 eV": 0.38, "−0.3 to 0 eV": 0.29, "0 to 0.3 eV": 0.31, "0 to 1.5 eV": 0.41}, "shares_at_the_fermi_level_percent": {"Zr 4d": 81, "Te 5p": 13, "B 2p": 2, "the rest": 3}, "states_at_the_fermi_level_per_eV_per_atom_of_its_element": {"Zr 4d": 0.52, "B 2p": 0.046, "Te 5s": 0.002, "Te 5p": 0.085}}, "ground_state": {"method": "r²SCAN", "program": "our DFT code", "energy_above_hull_meV_per_atom": 9, "magnetic_order": "none"}, "notes_on_the_results": {"notes": ["Part of Zr 4d lies far down, among the s bands, which pull its lower mark down to −6.6 eV, so that isn't given as a value.", "Within 1.5 eV of the Fermi level the density of states, per eV and atom and averaged over about 0.1 eV, is highest (0.93) at the lower end of that range. Within 1.5 eV of the Fermi level it is lowest (0.26) at +0.75 eV."]}, "run_times": {"this_property": ["Our DFT code, r²SCAN single point with density of states (9 atoms, 10×10×10 k-mesh, 18×18×18 k-mesh for the density of states): 2.4 min on 16 vCPUs (AMD EPYC)."]}}